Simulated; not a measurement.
{"material": "Fm-3m GeTe(110) on Fd-3m Bi₂Sn₂O₇(110)", "family": "junctions of semiconductors and insulators", "design": {"substrate": "Bi2Sn2O7", "film": "GeTe Fm-3m", "fit": 1}, "method": "One abrupt interface between two stoichiometric slabs in vacuum, at 0 K, with the film strained to the substrate. Indices are on the axes of each space group's standard setting. Each crystal was relaxed beforehand in r²SCAN+rVV10 in VASP. The learned potential PET-MAD ranked its faces and endings, and with D3 chose the arrangement, and but for magnetic metals and some other magnets set the film's thinning and inner displacements and each slab's far face, which DFT holds as they are. r²SCAN+rVV10 in our DFT code (PAW, 480 eV, dipole correction) relaxed up to 6 Å on each side of the interface, and the same atoms of each slab alone, for up to three pairs of endings. The values are those of the pair with the highest work of separation less the cost of its two cuts, which is the potential's. Band edges are those of the unstrained bulk crystals in HSE06, plus any spin–orbit shift, lined up by the atoms' potentials in each slab's middle, and followed to the interface along any field there. The spin–orbit shifts of Bi₂Sn₂O₇ and GeTe are HSE06's own, on that build. They're how far the whole zone's edges move, against the mean potential, when the coupling is turned on.", "check_against_measurements": {"summary": "The valence offsets were compared with published measurements on 103 pairs, whatever face was measured, and the conduction offsets on 40, many of them derived from measured gaps. They were 0.91 and 0.93 eV off (root mean square). Half of the valence offsets were within 0.38 eV, but 19 missed by over 1 eV, and the worst by 3.9 eV. Sorted afterwards, those with a face that is said to be made neutral by a partly filled plane, or with a warning of a field, did no better than predicting no change, and those with a gap of over 6 eV were about 1.2 eV off. The work and the dipole are unchecked. About a fifth of the library was added after this comparison: most of its magnets, ordered alloys and semimetals, every crystal of over 24 atoms, and those with Pr, Nd or a noble gas.", "properties": {"valence offset": {"bar": "missed, with a mean error in a change of 0.92 eV, against a bar of 0.35 and 1.76 for predicting no change", "least_change_taken_as_resolved": "0.95 eV"}, "conduction offset": {"bar": "missed, with a mean error in a change of 0.70 eV, against a bar of 0.35 and 1.42 for predicting no change", "least_change_taken_as_resolved": "0.95 eV"}}}, "known_limit": "Our DFT code often warns that a k-mesh, which is shifted off Γ, lacks the crystal's symmetry. For 107 bulk crystals with that warning, the HSE06 gaps were within 0.1 eV of VASP's. Its effect on the slabs is untested.", "warnings": ["Nothing tests how far the two crystals would react in time, or whether this interface could be grown. Other faces, endings or oxygen contents can give very different values."], "caution": "Some of these results are doubtful; see the notes after them.", "substrate": {"formula": "Bi2Sn2O7", "space_group": "Fd-3m", "lattice_lengths_A": [10.61, 10.61, 10.61], "face": "(110)", "cells_in_the_ending": 1, "outer_planes_before_relaxing": "O₂, BiSn at 0.3 Å, O₂ at 0.7 Å, Bi₂Sn₂O₆ at 2.2 Å (the cut goes through a plane of O₄, and leaves it partly filled, with O₂)", "on_the_relaxed_bare_face": "each element's outermost atom lies at a depth of 0.0 Å for O, 0.4 Å for Bi and 0.6 Å for Sn", "hse06_gap_eV": 3.37, "r2scan_rvv10_gap_without_spin_orbit_coupling_eV": 3.09, "spin_orbit_coupling_included": true, "bare_ionisation_energy_eV": 7.21, "bare_electron_affinity_eV": 3.84}, "film": {"formula": "GeTe", "space_group": "Fm-3m", "lattice_lengths_A": [5.945, 5.945, 5.945], "face": "(110)", "cells_in_the_ending": 1, "outer_planes_before_relaxing": "GeTe, GeTe at 2.1 Å", "on_the_relaxed_bare_face": "each element's outermost atom lies at a depth of 0.0 Å for Te and 0.2 Å for Ge", "note": "The lattice lengths are the unstrained crystal's, and the bare levels the strained film's.", "hse06_gap_eV": 0.26, "r2scan_rvv10_gap_without_spin_orbit_coupling_eV": 0.12, "spin_orbit_coupling_included": true, "bare_ionisation_energy_eV": 4.59, "bare_electron_affinity_eV": 4.32}, "fit": "3 cells of GeTe(110) on 1 of Bi₂Sn₂O₇(110), with [1-1-2] along [1-10], in 79.6 Å² and 176 atoms; the film is strained by +3.0% and +3.0% in the plane and −1.5% along its normal", "values": {"valence_offset_eV": null, "conduction_offset_eV": null, "work_of_separation_J_per_m2": 0.36, "shortest_distance_across_A": 1.99, "interface_dipole_eV": null, "alignment": null}, "standard_errors": {"valence_offset_eV": null, "conduction_offset_eV": null, "interface_dipole_eV": null}, "definitions": {"valence_offset_eV": "The film's valence edge less the substrate's.", "conduction_offset_eV": "The film's conduction edge less the substrate's.", "work_of_separation_J_per_m2": "The energy to part the interface into two relaxed slabs, with the film still strained.", "shortest_distance_across_A": "The shortest distance between an atom of the substrate and one of the film.", "interface_dipole_eV": "How far joining raises the film's levels against the substrate's, from where a common vacuum level puts them.", "standard_errors": "Rough allowances for tied endings, a field in a slab, charge in r²SCAN's bands or a semimetal's gap on the k-mesh. They aren't statistical, and leave out the method's own error."}, "search": ["the learned potential PET-MAD, with D3's dispersion, relaxed 32 placings, and has a work of separation of 0.62 J/m² for this one", "Bi₂Sn₂O₇ ends, before relaxing and in one cell of its face, in O₂, BiSn at 0.3 Å, O₂ at 0.7 Å, Bi₂Sn₂O₆ at 2.2 Å (the cut goes through a plane of O₄, and leaves it partly filled, with O₂)", "GeTe ends, before relaxing and in one cell of its face, in GeTe, GeTe at 2.1 Å"], "other_endings": [], "bonding": "shortest distance across 1.99 Å (Ge–O, the film's atom first); contacts within 1.17 times their covalent radii and 0.7 Å of both atoms' shortest: Ge–O 3.8 per nm² at 1.99–2.03 Å, Te–Bi 1.3 per nm² at 3.12 Å", "structure": {"cell_A": [[7.503, 0.0, 0.0], [0.0, 10.61, 0.0], [0.0, 0.0, 57.6]], "symbols": "O O Bi Sn O O Bi Bi Sn Sn O O O O O O O O O O Bi Bi Sn Sn O O O O Bi Bi Sn Sn O O O O O O O O O O Bi Bi Sn Sn O O O O Bi Bi Sn Sn O O O O O O O O O O Bi Bi Sn Sn O O O O Bi Bi Sn Sn O O O O O O O O O O Bi Bi Sn Sn O O O O Bi Bi Sn Sn O O O O O O O O Bi Sn O O Ge Te Ge Te Ge Te Ge Te Ge Te Ge Te Ge Te Ge Te Ge Te Ge Te Ge Te Ge Te Ge Te Ge Te Ge Te Ge Te Ge Te Ge Te Ge Te Ge Te Ge Te Ge Te Ge Te Ge Te Ge Te Ge Te Ge Te Ge Te Ge Te Ge Te Ge Te Ge Te Ge Te", "substrate_atoms": 110, "positions_from_the_learned_potential_A": [[5.67, 8.4, 7.31], [1.16, 7.92, 7.24], [3.98, 9.72, 7.63], [7.35, 9.35, 7.8], [1.33, 0.12, 7.99], [5.92, 0.25, 8.06], [1.62, 6.99, 9.07], [5.4, 6.33, 9.74], [1.73, 1.24, 9.6], [5.66, 1.37, 9.71], [3.43, 8.52, 9.3], [7.38, 5.56, 9.66], [7.47, 2.26, 9.62], [3.71, 0.93, 9.19], [0.13, 8.5, 9.63], [4.08, 4.67, 9.52], [1.6, 10.59, 11.17], [2.17, 2.69, 10.99], [5.25, 2.57, 11.24], [5.96, 10.57, 11.1], [0.25, 4.08, 11.33], [3.64, 9.12, 11.53], [7.49, 9.26, 11.51], [3.76, 3.96, 11.4], [5.96, 7.95, 11.82], [5.23, 5.38, 11.78], [2.2, 5.23, 11.85], [1.6, 8.02, 11.85], [5.63, 1.33, 13.34], [1.88, 1.33, 13.34], [5.63, 6.63, 13.34], [1.88, 6.63, 13.34], [0.0, 2.65, 13.34], [3.75, 0.0, 13.34], [3.75, 7.49, 13.34], [0.0, 5.77, 13.34], [3.75, 3.12, 13.34], [0.0, 10.15, 13.34], [5.3, 5.31, 14.89], [5.95, 7.96, 14.89], [1.55, 7.96, 14.89], [2.2, 5.31, 14.89], [3.75, 9.28, 15.22], [0.0, 3.98, 15.22], [3.75, 3.98, 15.22], [0.0, 9.28, 15.22], [2.2, 2.65, 15.54], [1.55, 0.0, 15.54], [5.95, 0.0, 15.54], [5.3, 2.65, 15.54], [1.88, 6.63, 17.09], [5.63, 6.63, 17.09], [1.88, 1.33, 17.09], [5.63, 1.33, 17.09], [3.75, 7.96, 17.09], [0.0, 5.31, 17.09], [0.0, 2.19, 17.09], [3.75, 0.46, 17.09], [0.0, 8.42, 17.09], [3.75, 4.84, 17.09], [1.55, 0.0, 18.64], [2.2, 2.65, 18.64], [5.3, 2.65, 18.64], [5.95, 0.0, 18.64], [0.0, 3.98, 18.97], [3.75, 9.28, 18.97], [0.0, 9.28, 18.97], [3.75, 3.98, 18.97], [5.95, 7.96, 19.3], [5.3, 5.31, 19.3], [2.2, 5.31, 19.3], [1.55, 7.96, 19.3], [5.79, 1.16, 20.69], [2.05, 1.55, 20.82], [5.64, 6.62, 20.83], [1.85, 6.62, 20.8], [0.06, 2.59, 20.89], [3.84, 10.47, 20.99], [3.75, 7.47, 20.91], [7.5, 5.76, 20.91], [3.65, 3.2, 20.91], [7.36, 10.12, 20.85], [5.31, 5.23, 22.35], [5.96, 7.92, 22.44], [1.52, 7.98, 22.32], [2.26, 5.41, 22.42], [3.67, 9.07, 22.62], [7.25, 4.1, 22.79], [3.74, 3.99, 22.84], [7.49, 9.3, 22.7], [2.28, 2.57, 23.05], [1.63, 10.49, 23.08], [5.96, 0.02, 23.08], [5.35, 2.82, 23.32], [2.09, 6.39, 24.38], [5.83, 6.97, 24.78], [1.84, 1.27, 24.5], [5.76, 1.31, 24.57], [4.1, 8.54, 25.16], [0.12, 5.58, 24.45], [0.07, 2.15, 24.74], [3.8, 1.07, 25.13], [7.41, 8.55, 24.62], [3.47, 4.83, 24.68], [1.62, 10.54, 26.05], [5.99, 0.11, 26.23], [3.85, 9.97, 26.65], [7.5, 9.43, 26.44], [6.52, 7.64, 26.83], [0.64, 8.9, 28.28], [4.63, 3.21, 50.14], [7.41, 1.24, 50.36], [0.97, 3.15, 48.52], [6.13, 4.8, 48.34], [4.6, 3.23, 45.99], [7.38, 1.26, 46.06], [1.06, 3.08, 44.05], [6.06, 4.85, 44.05], [4.81, 3.08, 41.99], [7.31, 1.31, 41.99], [1.06, 3.08, 39.92], [6.06, 4.85, 39.92], [4.81, 3.08, 37.85], [7.31, 1.31, 37.85], [1.06, 3.08, 35.78], [6.06, 4.85, 35.78], [4.61, 3.21, 33.57], [7.33, 1.28, 33.8], [0.79, 3.21, 31.36], [5.96, 4.79, 31.53], [4.44, 3.29, 29.71], [7.17, 1.35, 29.51], [7.13, 6.74, 50.14], [2.4, 4.78, 50.36], [3.47, 6.69, 48.52], [1.13, 8.34, 48.34], [7.1, 6.77, 45.99], [2.38, 4.8, 46.06], [3.56, 6.62, 44.05], [1.06, 8.39, 44.05], [7.31, 6.62, 41.99], [2.31, 4.85, 41.99], [3.56, 6.62, 39.92], [1.06, 8.39, 39.92], [7.31, 6.62, 37.85], [2.31, 4.85, 37.85], [3.56, 6.62, 35.78], [1.06, 8.39, 35.78], [7.01, 6.72, 33.78], [2.37, 4.83, 33.77], [3.31, 6.71, 31.4], [1.04, 8.43, 31.6], [7.07, 7.25, 28.65], [2.21, 4.89, 29.54], [2.13, 10.28, 50.14], [4.9, 8.32, 50.36], [5.97, 10.22, 48.52], [3.63, 1.26, 48.34], [2.1, 10.31, 45.99], [4.88, 8.33, 46.06], [6.06, 10.15, 44.05], [3.56, 1.31, 44.05], [2.31, 10.15, 41.99], [4.81, 8.39, 41.99], [6.06, 10.15, 39.92], [3.56, 1.31, 39.92], [2.31, 10.15, 37.85], [4.81, 8.39, 37.85], [6.06, 10.15, 35.78], [3.56, 1.31, 35.78], [2.01, 10.23, 33.66], [4.83, 8.36, 33.81], [5.81, 10.36, 31.38], [3.54, 1.42, 31.57], [1.69, 10.09, 29.53], [4.73, 8.48, 29.56]], "relaxed_positions_A": [[5.67, 8.4, 7.31], [1.16, 7.92, 7.24], [3.98, 9.72, 7.63], [7.35, 9.35, 7.8], [1.33, 0.12, 7.99], [5.92, 0.25, 8.06], [1.62, 6.99, 9.07], [5.4, 6.33, 9.74], [1.73, 1.24, 9.6], [5.66, 1.37, 9.71], [3.43, 8.52, 9.3], [7.38, 5.56, 9.66], [7.47, 2.26, 9.62], [3.71, 0.93, 9.19], [0.13, 8.5, 9.63], [4.08, 4.67, 9.52], [1.6, 10.59, 11.17], [2.17, 2.69, 10.99], [5.25, 2.57, 11.24], [5.96, 10.57, 11.1], [0.25, 4.08, 11.33], [3.64, 9.12, 11.53], [7.49, 9.26, 11.51], [3.76, 3.96, 11.4], [5.96, 7.95, 11.82], [5.23, 5.38, 11.78], [2.2, 5.23, 11.85], [1.6, 8.02, 11.85], [5.63, 1.33, 13.34], [1.88, 1.33, 13.34], [5.63, 6.63, 13.34], [1.88, 6.63, 13.34], [0.0, 2.65, 13.34], [3.75, 0.0, 13.34], [3.75, 7.49, 13.34], [0.0, 5.77, 13.34], [3.75, 3.12, 13.34], [0.0, 10.15, 13.34], [5.3, 5.31, 14.89], [5.95, 7.96, 14.89], [1.55, 7.96, 14.89], [2.2, 5.31, 14.89], [3.75, 9.28, 15.22], [0.0, 3.98, 15.22], [3.75, 3.98, 15.22], [0.0, 9.28, 15.22], [2.2, 2.65, 15.54], [1.55, 0.0, 15.54], [5.95, 0.0, 15.54], [5.3, 2.65, 15.54], [1.88, 6.63, 17.09], [5.63, 6.63, 17.09], [1.88, 1.33, 17.09], [5.63, 1.33, 17.09], [3.75, 7.96, 17.09], [0.0, 5.31, 17.09], [0.0, 2.19, 17.09], [3.75, 0.46, 17.09], [0.0, 8.42, 17.09], [3.75, 4.84, 17.09], [1.55, 0.0, 18.64], [2.2, 2.65, 18.64], [5.3, 2.65, 18.64], [5.95, 0.0, 18.64], [0.0, 3.98, 18.97], [3.75, 9.28, 18.97], [0.0, 9.28, 18.97], [3.75, 3.98, 18.97], [5.95, 7.96, 19.3], [5.3, 5.31, 19.3], [2.2, 5.31, 19.3], [1.55, 7.96, 19.3], [5.81, 1.13, 20.8], [2.05, 1.55, 20.92], [5.64, 6.62, 20.85], [1.84, 6.62, 20.82], [0.09, 2.56, 20.84], [3.88, 10.39, 20.98], [3.74, 7.46, 20.88], [7.5, 5.76, 20.83], [3.64, 3.22, 20.9], [7.37, 10.13, 20.84], [5.31, 5.24, 22.34], [5.94, 7.99, 22.36], [1.51, 8.02, 22.28], [2.28, 5.44, 22.45], [3.67, 9.03, 22.65], [7.24, 4.06, 22.88], [3.74, 4.01, 22.83], [7.48, 9.3, 22.71], [2.27, 2.58, 23.0], [1.61, 10.55, 23.02], [5.98, 0.09, 23.03], [5.35, 2.83, 23.29], [2.08, 6.32, 24.51], [5.81, 6.99, 24.93], [1.84, 1.28, 24.51], [5.73, 1.33, 24.59], [4.12, 8.49, 25.23], [0.12, 5.5, 24.5], [0.05, 2.2, 24.65], [3.78, 1.11, 25.1], [7.34, 8.56, 24.6], [3.45, 4.75, 24.7], [1.59, 10.5, 25.97], [5.98, 0.1, 26.2], [3.87, 9.94, 26.8], [7.5, 9.43, 26.47], [6.63, 7.57, 26.82], [0.8, 8.81, 28.2], [4.66, 3.24, 49.85], [7.43, 1.28, 50.07], [0.99, 3.18, 48.23], [6.15, 4.83, 48.06], [4.62, 3.27, 45.71], [7.41, 1.29, 45.78], [1.08, 3.11, 43.77], [6.09, 4.88, 43.77], [4.84, 3.11, 41.7], [7.34, 1.35, 41.7], [1.08, 3.11, 39.63], [6.09, 4.88, 39.63], [4.84, 3.11, 37.56], [7.34, 1.35, 37.56], [1.08, 3.11, 35.49], [6.09, 4.88, 35.49], [4.63, 3.26, 33.35], [7.37, 1.32, 33.48], [0.86, 3.24, 31.14], [6.01, 4.81, 31.27], [4.51, 3.29, 29.49], [7.31, 1.33, 29.28], [7.16, 6.78, 49.85], [2.43, 4.81, 50.07], [3.49, 6.72, 48.23], [1.15, 8.37, 48.06], [7.13, 6.8, 45.71], [2.41, 4.83, 45.78], [3.58, 6.65, 43.77], [1.08, 8.42, 43.77], [7.34, 6.65, 41.7], [2.33, 4.88, 41.7], [3.58, 6.65, 39.63], [1.08, 8.42, 39.63], [7.34, 6.65, 37.56], [2.33, 4.88, 37.56], [3.58, 6.65, 35.49], [1.08, 8.42, 35.49], [7.04, 6.75, 33.56], [2.37, 4.87, 33.45], [3.32, 6.66, 31.26], [1.11, 8.42, 31.42], [7.21, 7.24, 28.72], [2.3, 4.87, 29.29], [2.15, 10.31, 49.85], [4.93, 8.35, 50.07], [5.99, 10.26, 48.23], [3.65, 1.3, 48.06], [2.12, 10.34, 45.71], [4.91, 8.37, 45.78], [6.09, 10.19, 43.77], [3.58, 1.35, 43.77], [2.33, 10.19, 41.7], [4.84, 8.42, 41.7], [6.09, 10.19, 39.63], [3.58, 1.35, 39.63], [2.33, 10.19, 37.56], [4.84, 8.42, 37.56], [6.09, 10.19, 35.49], [3.58, 1.35, 35.49], [2.08, 10.29, 33.49], [4.86, 8.38, 33.5], [5.89, 10.44, 31.24], [3.59, 1.43, 31.34], [1.81, 10.1, 29.4], [4.82, 8.47, 29.39]], "largest_force_eV_per_A": 0.079}, "notes_on_the_results": {"warnings": ["The slab of Bi₂Sn₂O₇ carries a field. The values are less sure for that.", "Bi₂Sn₂O₇'s bare levels, and so the dipole, are those of its partly filled plane, and may be far from a real surface's. So may the line-up, where the crystals hardly bond.", "Spin–orbit coupling may close or invert GeTe's gap, so its edges may be out by a few tenths of an eV.", "The joined cell has rearranged, moving an atom of O in Bi₂Sn₂O₇ by 1.8 Å, and another search could end elsewhere.", "The comparison with measurements had no search of the whole zone, and took every spin–orbit shift from r²SCAN, so it doesn't test how the edges of Bi₂Sn₂O₇ and GeTe are found here."], "why_null": "Values of valence_offset_eV, conduction_offset_eV, interface_dipole_eV and alignment that aren't known to be sound are left out."}, "run_times": ["structure search with the learned potential PET-MAD and D3 (176 atoms): 550 s on 16 vCPUs (AMD EPYC).", "r²SCAN+rVV10 potentials and edges of a bulk crystal in our DFT code, 2 runs (2 to 22 atoms): 3 to 18 s each on 16 vCPUs (AMD EPYC).", "HSE06 band edges of a bulk crystal in our DFT code (22 atoms): 12 s on 60 vCPUs (AMD EPYC).", "HSE06 band edges of a bulk crystal in our DFT code (2 atoms): 5 s on 16 vCPUs (AMD EPYC).", "r²SCAN+rVV10 relaxation of a slab in our DFT code, 3 runs (66 to 176 atoms): 48 to 721 s each on 16 vCPUs (AMD EPYC, Intel Xeon).", "r²SCAN+rVV10 single point of a slab in our DFT code, 3 runs (66 to 176 atoms): 34 to 383 s each on 16 vCPUs (AMD EPYC).", "HSE06 band edges of Bi₂Sn₂O₇, at listed points and over the zone, in our DFT code (22 atoms): 24 s on 16 vCPUs (AMD EPYC).", "HSE06 band edges of Bi₂Sn₂O₇ over the zone, without and with spin–orbit coupling, each started from r²SCAN, in our DFT code (22 atoms): 488 s on 16 vCPUs (Intel Xeon).", "HSE06 band edges of GeTe, at listed points and over the zone, in our DFT code (2 atoms): 10 s on 16 vCPUs (AMD EPYC).", "HSE06 band edges of GeTe over the zone, without and with spin–orbit coupling, each started from r²SCAN, in our DFT code (2 atoms): 27 s on 16 vCPUs (Intel Xeon)."]}